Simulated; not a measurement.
{"property": "how strain changes a point defect's energies", "host": "SiGe ordered as zinc blende", "formula": "SiGe", "defect": "B on a site of Ge paired with P on a site of Si", "symbol": "B_Ge–P_Si", "method": "Plane-wave PAW DFT, in a supercell of 256 sites with one k-point away from Γ, Gaussian smearing of 0.01 eV and no symmetry, at 0 K and without vibrations, dispersion or spin–orbit coupling. Each charge starts from its own lowest site, structure and spin, which a search of many sites, rebonded shapes and random moves had found in r²SCAN and HSE06, without strain and with an older build. HSE06 relaxed the atoms to 0.005 eV/Å without strain, and to 0.01 at each strain of the series. DD-r²SCAN and r²SCAN each moved the atoms again, without strain. Each method has its own lattice and elastic constants, and its cutoff's middle is 390 eV in HSE06, 450 eV in DD-r²SCAN and 450 eV in r²SCAN. DD-r²SCAN is a dielectric-dependent global hybrid on r²SCAN, whose 7.7% of exact exchange is the inverse of r²SCAN's optical permittivity. G₀W₀ gives only the slope of the host's gap, on r²SCAN's orbitals and lattice and among 6×6×6 k-points. Each relaxed cell was searched for lower electronic states. A strained one starts from the unstrained structure and magnetic order, so another form may come lower under strain. Dipoles come from the stress less the perfect supercell's, averaged over the defect's own symmetry.", "known_error": "Against measurements, and as a share of their mean size, HSE06 missed the volumes of 12 dopants in Si, Ge, GaAs and diamond by 20% on average, the pressure shifts of 16 levels in Si, Ge, GaAs and InP by 19%, and the traceless dipoles of 6 defects in Si and diamond by 26%, with every clear sign right. Most of those levels' shifts are largely the band's own. No other host was checked, and so no oxide or nitride.", "definitions": "Strain and stress are positive in tension. The conventional cell's a lies along x and its b in the plane of x and y, and tensors are listed as xx, yy, zz, yz, xz and xy. The elastic dipole is minus the formation energy's slope in the strain, with the atoms' chemical potentials fixed. The relaxation volume is that energy's slope in the pressure, where 1 Å³ is 6.24 meV/GPa. It's the crystal's change of volume at a fixed number of sites. An atom's listed neighbours are only its nearest, and may leave out bonds that are over about a tenth longer. Under biaxial strain the crystal is a film on the named plane with a free face, and under uniaxial stress a bar along the named direction with free sides, both by linear elasticity.", "notes": [], "host_crystal": {"space_group": "F-43m", "a_b_c_Å": {"HSE06": [5.551, 5.551, 5.551], "DD-r²SCAN": [5.539, 5.539, 5.539], "r²SCAN": [5.547, 5.547, 5.547]}, "volume_per_atom_Å3": {"HSE06": 21.38, "DD-r²SCAN": 21.24, "r²SCAN": 21.33}, "bulk_modulus_GPa": {"HSE06": 85, "DD-r²SCAN": 87, "r²SCAN": 84}, "elastic_constants_in_HSE06_GPa": {"C11": 150, "C12": 53, "C44": 76}, "band_gap_eV": {"HSE06": 1.1, "DD-r²SCAN": 1.08, "r²SCAN": 0.77}, "gap_under_pressure_meV_per_GPa": {"HSE06": -17.6, "DD-r²SCAN": -16.5, "r²SCAN": -17.5, "G₀W₀": -11.4}}, "states": [{"charge": 0, "net_spin_μB": 0, "structure_in_HSE06": {"point_group_within_0.04_Å": "3m", "in_words": "One B has 1 P at 2.07 Å and 3 Si at 2.11 Å, and lies on a site of Ge, which in the perfect crystal has 4 neighbours at a mean 2.40 Å. One P has 1 B at 2.07 Å and 3 Ge at 2.44 Å, and lies 0.27 Å from a site of Si, which in the perfect crystal has 4 neighbours at a mean 2.40 Å. The host's other largest moves are Si by 0.31 Å, Si by 0.31 Å and Si by 0.31 Å.", "nearest_atoms_Å": ["B -0.60 -0.60 0.60", "P 0.60 0.60 -0.60", "Si 0.59 -1.83 1.83", "Si -1.83 0.59 1.83", "Si -1.83 -1.83 -0.59", "Ge 2.08 -0.63 -2.08", "Ge -0.63 2.08 -2.08", "Ge 2.08 2.08 0.63"]}, "Bader_charges_and_volumes_in_HSE06": "B -0.73 e and 14.5 Å³; P -0.65 e and 23.4 Å³; the perfect host's Ge -0.29 e and 23.2 Å³; the perfect host's Si +0.29 e and 19.6 Å³", "elastic_dipole_eV": {"HSE06": [-12.8, -12.8, -12.8, 0.0, 0.0, 0.0], "DD-r²SCAN": [-12.5, -12.5, -12.5, 0.0, 0.0, 0.0], "r²SCAN": [-12.2, -12.2, -12.2, 0.0, 0.0, 0.0]}, "relaxation_volume_Å3": {"HSE06": -24.1, "DD-r²SCAN": -23.1, "r²SCAN": -23.2}, "slopes_of_the_formation_energy": {"meV_per_%_of_biaxial_strain": {"(0 0 1)": {"HSE06": 166, "DD-r²SCAN": 163, "r²SCAN": 159}}, "meV_per_%_of_strain_under_uniaxial_stress": {"[1 1 0]": {"HSE06": 80, "DD-r²SCAN": 78, "r²SCAN": 77}}}}], "agreement_of_the_methods": "Each of the defect's volumes and slopes has 3 methods. Of the 3 that aren't close to zero, they agree on every sign, and their range is a median 4% of the largest size.", "series_in_HSE06": {"hydrostatic_pressure": {"volume_change_%": [-1.5, 0.0, 1.5], "pressure_GPa": [1.32, 0.0, -1.23], "band_gap_eV": [1.074, 1.096, 1.118], "charge_0": {"change_in_formation_energy_meV": [-197, 0, 188], "mean_distance_from_B_to_its_1_nearest_P_Å": [2.055, 2.071, 2.086], "mean_distance_from_P_to_its_1_nearest_B_Å": [2.055, 2.071, 2.086]}}, "biaxial_strain_on_(0 0 1)": {"strain_%": [-2.0, -1.0, 0.0, 1.0, 2.0], "stress_GPa": [-3.53, -1.71, 0.0, 1.6, 3.09], "volume_change_per_unit_strain": 1.29, "band_gap_eV": [0.855, 0.977, 1.096, 0.923, 0.755], "charge_0": {"change_in_formation_energy_meV": [-344, -169, 0, 162, 318], "mean_distance_from_B_to_its_1_nearest_P_Å": [2.045, 2.057, 2.071, 2.084, 2.096], "mean_distance_from_P_to_its_1_nearest_B_Å": [2.045, 2.057, 2.071, 2.084, 2.096]}}, "uniaxial_stress_along_[1 1 0]": {"strain_%": [-1.0, 0.0, 1.0], "stress_GPa": [-1.62, 0.0, 1.55], "volume_change_per_unit_strain": 0.62, "band_gap_eV": [0.991, 1.096, 1.006], "charge_0": {"change_in_formation_energy_meV": [-81, 0, 78], "mean_distance_from_B_to_its_1_nearest_P_Å": [2.059, 2.071, 2.083], "mean_distance_from_P_to_its_1_nearest_B_Å": [2.059, 2.071, 2.083]}}}, "run_times": ["HSE06 relaxation and search for lower states of the perfect supercell, in the DFT code (256 atoms): 55 s on one H200.", "HSE06 relaxation and search for lower states, in the DFT code (256 atoms): 64 s on one H200.", "HSE06 relaxations and searches for lower states under strain of the perfect supercell, in the DFT code, 3 runs (256 atoms): 92 to 180 s each on one H200.", "HSE06 relaxations and searches for lower states under strain, in the DFT code (256 atoms): 411 s on one H200.", "DD-r²SCAN relaxation and search for lower states of the perfect supercell, in the DFT code (256 atoms): 74 s on one H200.", "DD-r²SCAN relaxation and search for lower states, in the DFT code (256 atoms): 74 s on one H200.", "r²SCAN relaxation and search for lower states of the perfect supercell, in the DFT code (256 atoms): 131 s on 32 vCPUs (AMD EPYC).", "r²SCAN relaxation and search for lower states, in the DFT code (256 atoms): 136 s on 32 vCPUs (AMD EPYC)."]}